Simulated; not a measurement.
{"material": "I-42m Cu₂ZnSiTe₄(110) on P6₃mc CdS(11-20)", "family": "junctions of semiconductors and insulators", "design": {"substrate": "CdS", "film": "Cu2ZnSiTe4", "fit": 1}, "method": "One abrupt interface between two stoichiometric slabs in vacuum, at 0 K, with the film strained to the substrate. Indices are on the axes of each space group's standard setting. Each crystal was relaxed beforehand in r²SCAN+rVV10 in VASP. The learned potential PET-MAD ranked its faces and endings, and with D3 chose the arrangement, and but for magnetic metals and some other magnets set the film's thinning and inner displacements and each slab's far face, which DFT holds as they are. r²SCAN+rVV10 in our DFT code (PAW, 480 eV, dipole correction) relaxed up to 6 Å on each side of the interface, and the same atoms of each slab alone, for up to three pairs of endings. The values are those of the pair with the highest work of separation less the cost of its two cuts, which is the potential's less what the bare slabs gain in DFT. Band edges are those of the unstrained bulk crystals in HSE06, plus any spin–orbit shift from r²SCAN in VASP, lined up by the atoms' potentials in each slab's middle, and followed to the interface along any field there.", "check_against_measurements": {"summary": "The valence offsets were compared with published measurements on 103 pairs, whatever face was measured, and the conduction offsets on 40, many of them derived from measured gaps. They were 0.91 and 0.93 eV off (root mean square). Half of the valence offsets were within 0.38 eV, but 19 missed by over 1 eV, and the worst by 3.9 eV. Sorted afterwards, those with a face that is said to be made neutral by a partly filled plane, or with a warning of a field, did no better than predicting no change, and those with a gap of over 6 eV were about 1.2 eV off. The work and the dipole are unchecked. About a fifth of the library was added after this comparison: most of its magnets, ordered alloys and semimetals, every crystal of over 24 atoms, and those with Pr, Nd or a noble gas.", "properties": {"valence offset": {"bar": "missed, with a mean error in a change of 0.92 eV, against a bar of 0.35 and 1.76 for predicting no change", "least_change_taken_as_resolved": "0.95 eV"}, "conduction offset": {"bar": "missed, with a mean error in a change of 0.70 eV, against a bar of 0.35 and 1.42 for predicting no change", "least_change_taken_as_resolved": "0.95 eV"}}}, "known_limit": "Our DFT code often warns that a k-mesh, which is shifted off Γ, lacks the crystal's symmetry. For 107 bulk crystals with that warning, the HSE06 gaps were within 0.1 eV of VASP's. Its effect on the slabs is untested.", "warnings": ["Nothing tests how far the two crystals would react in time, or whether this interface could be grown. Other faces, endings or oxygen contents can give very different values."], "caution": "Some of these results are doubtful; see the notes after them.", "substrate": {"formula": "CdS", "space_group": "P6_3mc", "lattice_lengths_A": [4.149, 4.149, 6.761], "face": "(11-20)", "cells_in_the_ending": 1, "outer_planes_before_relaxing": "Cd₂S₂, Cd₂S₂ at 2.1 Å", "on_the_relaxed_bare_face": "each element's outermost atom lies at a depth of 0.0 Å for S and 0.6 Å for Cd", "hse06_gap_eV": 2.19, "r2scan_rvv10_gap_without_spin_orbit_coupling_eV": 1.59, "spin_orbit_coupling_included": true, "bare_ionisation_energy_eV": 6.67, "bare_electron_affinity_eV": 4.48}, "film": {"formula": "Cu2ZnSiTe4", "space_group": "I-42m", "lattice_lengths_A": [5.952, 5.952, 11.845], "face": "(110)", "cells_in_the_ending": 1, "outer_planes_before_relaxing": "CuTe, ZnSiTe₂ at 2.1 Å (the cut goes through a plane of Cu₂Te₂, and leaves it partly filled, with CuTe)", "on_the_relaxed_bare_face": "each element's outermost atom lies at a depth of 0.0 Å for Te, 0.7 Å for Cu, 2.2 Å for Si and 2.9 Å for Zn", "note": "The lattice lengths are the unstrained crystal's, and the bare levels the strained film's.", "hse06_gap_eV": 0.88, "r2scan_rvv10_gap_without_spin_orbit_coupling_eV": 0.5, "spin_orbit_coupling_included": true, "bare_ionisation_energy_eV": 5.12, "bare_electron_affinity_eV": 4.24}, "fit": "3 cells of Cu₂ZnSiTe₄(110) on 3 of CdS(11-20), with [1-11] along [1-100], in 145.8 Å² and 252 atoms; the film is strained by −1.0% and −1.6% in the plane and +1.0% along its normal", "values": {"valence_offset_eV": 1.35, "conduction_offset_eV": 0.04, "work_of_separation_J_per_m2": 0.42, "shortest_distance_across_A": 2.18, "interface_dipole_eV": -0.2, "alignment": "between types I and II, as the two conduction edges are nearly level"}, "standard_errors": {}, "definitions": {"valence_offset_eV": "The film's valence edge less the substrate's.", "conduction_offset_eV": "The film's conduction edge less the substrate's.", "work_of_separation_J_per_m2": "The energy to part the interface into two relaxed slabs, with the film still strained.", "shortest_distance_across_A": "The shortest distance between an atom of the substrate and one of the film.", "interface_dipole_eV": "How far joining raises the film's levels against the substrate's, from where a common vacuum level puts them."}, "search": ["the learned potential PET-MAD, with D3's dispersion, relaxed 32 placings, and has a work of separation of 0.42 J/m² for this one", "CdS ends, before relaxing and in one cell of its face, in Cd₂S₂, Cd₂S₂ at 2.1 Å", "Cu₂ZnSiTe₄ ends, before relaxing and in one cell of its face, in CuTe, ZnSiTe₂ at 2.1 Å (the cut goes through a plane of Cu₂Te₂, and leaves it partly filled, with CuTe)"], "other_endings": [], "bonding": "shortest distance across 2.18 Å (Cu–S, the film's atom first); contacts within 1.17 times their covalent radii and 0.7 Å of both atoms' shortest: Cu–S 2.1 per nm² at 2.18–2.24 Å, Te–Cd 2.1 per nm² at 2.83–3.06 Å", "structure": {"cell_A": [[0.0, 7.187, 0.0], [-20.282, 0.0, 0.0], [0.0, 0.0, 57.6]], "symbols": "Cd Cd S S Cd Cd S S Cd Cd S S Cd Cd S S Cd Cd S S Cd Cd S S Cd Cd S S Cd Cd S S Cd Cd S S Cd Cd S S Cd Cd S S Cd Cd S S Cd Cd S S Cd Cd S S Cd Cd S S Cd Cd S S Cd Cd S S Cd Cd S S Cd Cd S S Cd Cd S S Cd Cd S S Cd Cd S S Cd Cd S S Cd Cd S S Cd Cd S S Cd Cd S S Cd Cd S S Cu Te Zn Si Te Te Te Cu Cu Te Zn Si Te Te Te Cu Cu Te Zn Si Te Te Te Cu Cu Te Zn Si Te Te Te Cu Cu Te Zn Si Te Te Te Cu Cu Te Zn Si Te Te Te Cu Cu Te Zn Si Te Te Te Cu Cu Te Zn Si Te Te Te Cu Cu Te Zn Si Te Te Te Cu Cu Te Zn Si Te Te Te Cu Cu Te Zn Si Te Te Te Cu Cu Te Zn Si Te Te Te Cu Cu Te Zn Si Te Te Te Cu Cu Te Zn Si Te Te Te Cu Cu Te Zn Si Te Te Te Cu Cu Te Zn Si Te Te Te Cu Cu Te Zn Si Te Te Te Cu Cu Te Zn Si Te Te Te Cu", "substrate_atoms": 108, "positions_from_the_learned_potential_A": [[-13.85, 4.38, 7.29], [-10.47, 2.8, 7.29], [-9.4, 4.92, 6.68], [-12.78, 2.27, 6.68], [-13.53, 1.17, 8.8], [-10.15, 6.02, 8.8], [-9.33, 1.24, 8.9], [-12.72, 5.95, 8.9], [-13.54, 4.77, 10.99], [-10.16, 2.42, 10.99], [-9.33, 4.81, 10.92], [-12.71, 2.37, 10.92], [-13.52, 1.2, 13.02], [-10.14, 5.99, 13.02], [-9.3, 1.2, 13.02], [-12.68, 5.99, 13.02], [-13.52, 4.79, 15.09], [-10.14, 2.4, 15.09], [-9.3, 4.79, 15.09], [-12.68, 2.4, 15.09], [-13.52, 1.2, 17.17], [-10.14, 5.99, 17.17], [-9.3, 1.2, 17.17], [-12.68, 5.99, 17.17], [-13.51, 4.75, 19.17], [-10.13, 2.41, 19.24], [-9.34, 4.83, 19.29], [-12.67, 2.37, 19.23], [-13.61, 1.17, 21.26], [-10.12, 6.09, 21.37], [-9.34, 1.32, 21.41], [-12.68, 5.98, 21.26], [-13.84, 4.38, 22.73], [-10.35, 2.7, 23.31], [-9.26, 5.0, 23.52], [-12.85, 2.28, 23.33], [-7.09, 4.38, 7.29], [-3.71, 2.8, 7.29], [-2.64, 4.92, 6.68], [-6.02, 2.27, 6.68], [-6.77, 1.17, 8.8], [-3.39, 6.02, 8.8], [-2.57, 1.24, 8.9], [-5.96, 5.95, 8.9], [-6.78, 4.77, 10.99], [-3.4, 2.42, 10.99], [-2.57, 4.81, 10.92], [-5.95, 2.37, 10.92], [-6.76, 1.2, 13.02], [-3.38, 5.99, 13.02], [-2.54, 1.2, 13.02], [-5.92, 5.99, 13.02], [-6.76, 4.79, 15.09], [-3.38, 2.4, 15.09], [-2.54, 4.79, 15.09], [-5.92, 2.4, 15.09], [-6.76, 1.2, 17.17], [-3.38, 5.99, 17.17], [-2.54, 1.2, 17.17], [-5.92, 5.99, 17.17], [-6.8, 4.78, 19.2], [-3.42, 2.42, 19.17], [-2.57, 4.8, 19.24], [-5.97, 2.38, 19.27], [-6.81, 1.12, 21.31], [-3.36, 6.02, 21.33], [-2.61, 1.25, 21.25], [-5.93, 5.94, 21.3], [-6.77, 4.65, 23.28], [-3.54, 2.83, 22.93], [-2.49, 4.98, 23.42], [-5.95, 2.25, 23.43], [-0.33, 4.38, 7.29], [-17.23, 2.8, 7.29], [-16.16, 4.92, 6.68], [-19.54, 2.27, 6.68], [-0.01, 1.17, 8.8], [-16.91, 6.02, 8.8], [-16.1, 1.24, 8.9], [-19.48, 5.95, 8.9], [-0.02, 4.77, 10.99], [-16.93, 2.42, 10.99], [-16.09, 4.81, 10.92], [-19.47, 2.37, 10.92], [-20.28, 1.2, 13.02], [-16.9, 5.99, 13.02], [-16.06, 1.2, 13.02], [-19.44, 5.99, 13.02], [-20.28, 4.79, 15.09], [-16.9, 2.4, 15.09], [-16.06, 4.79, 15.09], [-19.44, 2.4, 15.09], [-20.28, 1.2, 17.17], [-16.9, 5.99, 17.17], [-16.06, 1.2, 17.17], [-19.44, 5.99, 17.17], [-0.03, 4.77, 19.17], [-16.94, 2.29, 19.26], [-16.06, 4.67, 19.19], [-19.48, 2.38, 19.27], [-0.06, 1.25, 21.39], [-16.95, 5.76, 21.28], [-16.15, 0.97, 21.28], [-19.46, 6.05, 21.21], [-0.16, 4.48, 22.84], [-17.28, 1.92, 23.35], [-16.25, 4.29, 23.24], [-19.76, 2.28, 23.58], [-7.17, 4.9, 50.15], [-7.66, 7.11, 50.92], [-9.99, 3.55, 48.07], [-6.69, 0.64, 48.78], [-7.48, 3.09, 48.57], [-10.94, 5.74, 48.98], [-7.58, 6.73, 46.62], [-10.13, 6.5, 46.68], [-6.73, 4.36, 46.5], [-10.96, 1.81, 46.42], [-6.71, 0.7, 44.41], [-10.09, 3.09, 44.42], [-10.84, 5.51, 44.41], [-7.56, 3.19, 44.42], [-10.93, 1.87, 42.36], [-6.7, 4.27, 42.29], [-10.09, 6.67, 42.29], [-7.56, 6.66, 42.22], [-10.09, 3.1, 40.16], [-6.71, 0.69, 40.17], [-7.46, 3.11, 40.16], [-10.94, 5.58, 40.16], [-7.55, 6.66, 38.11], [-10.08, 6.67, 38.04], [-6.71, 4.27, 38.04], [-10.94, 1.87, 37.97], [-6.71, 0.7, 35.91], [-10.09, 3.09, 35.92], [-10.84, 5.51, 35.91], [-7.56, 3.19, 35.91], [-10.93, 1.87, 33.85], [-6.7, 4.27, 33.78], [-10.09, 6.67, 33.79], [-7.56, 6.66, 33.72], [-10.09, 3.1, 31.66], [-6.71, 0.69, 31.66], [-7.46, 3.11, 31.66], [-10.94, 5.58, 31.66], [-7.56, 6.66, 29.58], [-10.13, 6.5, 29.42], [-6.74, 4.2, 29.47], [-11.02, 1.69, 29.68], [-6.42, 1.17, 27.97], [-10.05, 2.72, 27.63], [-10.88, 5.16, 27.36], [-7.63, 3.32, 27.25], [-10.81, 1.3, 25.75], [-9.88, 6.18, 25.25], [-13.93, 2.5, 50.15], [-14.42, 4.72, 50.92], [-16.75, 1.16, 48.07], [-13.46, 5.43, 48.78], [-14.24, 0.7, 48.57], [-17.7, 3.34, 48.98], [-14.34, 4.34, 46.62], [-16.89, 4.11, 46.68], [-13.49, 1.97, 46.5], [-17.72, 6.6, 46.42], [-13.47, 5.5, 44.41], [-16.85, 0.69, 44.42], [-17.6, 3.11, 44.41], [-14.32, 0.79, 44.42], [-17.7, 6.66, 42.36], [-13.46, 1.88, 42.29], [-16.85, 4.27, 42.29], [-14.32, 4.26, 42.22], [-16.85, 0.7, 40.16], [-13.47, 5.49, 40.17], [-14.22, 0.71, 40.16], [-17.7, 3.19, 40.16], [-14.32, 4.27, 38.11], [-16.84, 4.27, 38.04], [-13.47, 1.88, 38.04], [-17.7, 6.66, 37.97], [-13.47, 5.5, 35.91], [-16.85, 0.69, 35.92], [-17.6, 3.11, 35.91], [-14.32, 0.79, 35.91], [-17.7, 6.66, 33.85], [-13.46, 1.88, 33.78], [-16.85, 4.27, 33.79], [-14.32, 4.26, 33.72], [-16.85, 0.7, 31.66], [-13.47, 5.49, 31.66], [-14.22, 0.71, 31.66], [-17.7, 3.19, 31.66], [-14.35, 4.21, 29.65], [-16.89, 4.38, 29.54], [-13.55, 1.72, 29.39], [-17.74, 6.77, 29.47], [-13.33, 5.9, 27.95], [-16.81, 0.81, 27.42], [-17.51, 3.31, 27.31], [-14.28, 0.94, 27.08], [-17.91, 7.03, 25.43], [-16.95, 4.72, 25.28], [-0.41, 0.11, 50.15], [-0.9, 2.32, 50.92], [-3.23, 5.95, 48.07], [-20.22, 3.03, 48.78], [-0.72, 5.49, 48.57], [-4.18, 0.95, 48.98], [-0.82, 1.94, 46.62], [-3.37, 1.71, 46.68], [-20.25, 6.76, 46.5], [-4.2, 4.2, 46.42], [-20.23, 3.1, 44.41], [-3.33, 5.49, 44.42], [-4.08, 0.71, 44.41], [-0.8, 5.58, 44.42], [-4.17, 4.27, 42.36], [-20.22, 6.67, 42.29], [-3.33, 1.88, 42.29], [-0.8, 1.87, 42.22], [-3.33, 5.5, 40.16], [-20.23, 3.09, 40.17], [-0.7, 5.51, 40.16], [-4.18, 0.79, 40.16], [-0.79, 1.87, 38.11], [-3.32, 1.88, 38.04], [-20.23, 6.67, 38.04], [-4.18, 4.26, 37.97], [-20.23, 3.1, 35.91], [-3.33, 5.49, 35.92], [-4.08, 0.71, 35.91], [-0.8, 5.58, 35.91], [-4.17, 4.27, 33.85], [-20.22, 6.67, 33.78], [-3.33, 1.88, 33.79], [-0.8, 1.87, 33.72], [-3.33, 5.5, 31.66], [-20.23, 3.09, 31.66], [-0.7, 5.51, 31.66], [-4.18, 0.79, 31.66], [-0.76, 1.86, 29.6], [-3.31, 2.02, 29.59], [-0.02, 6.48, 29.34], [-4.2, 4.38, 29.52], [-20.04, 3.63, 27.96], [-3.42, 5.62, 27.42], [-3.9, 0.95, 27.33], [-0.89, 5.74, 27.02], [-5.04, 4.73, 25.79], [-5.06, 2.19, 25.47]], "relaxed_positions_A": [[-13.85, 4.38, 7.29], [-10.47, 2.8, 7.29], [-9.4, 4.92, 6.68], [-12.78, 2.27, 6.68], [-13.53, 1.17, 8.8], [-10.15, 6.02, 8.8], [-9.33, 1.24, 8.9], [-12.72, 5.95, 8.9], [-13.54, 4.77, 10.99], [-10.16, 2.42, 10.99], [-9.33, 4.81, 10.92], [-12.71, 2.37, 10.92], [-13.52, 1.2, 13.02], [-10.14, 5.99, 13.02], [-9.3, 1.2, 13.02], [-12.68, 5.99, 13.02], [-13.52, 4.79, 15.09], [-10.14, 2.4, 15.09], [-9.3, 4.79, 15.09], [-12.68, 2.4, 15.09], [-13.52, 1.2, 17.17], [-10.14, 5.99, 17.17], [-9.3, 1.2, 17.17], [-12.68, 5.99, 17.17], [-13.51, 4.76, 19.19], [-10.13, 2.41, 19.24], [-9.33, 4.84, 19.29], [-12.68, 2.37, 19.22], [-13.61, 1.2, 21.29], [-10.12, 6.1, 21.37], [-9.34, 1.32, 21.39], [-12.68, 6.01, 21.25], [-13.85, 4.43, 22.75], [-10.34, 2.69, 23.34], [-9.25, 4.99, 23.49], [-12.84, 2.33, 23.34], [-7.09, 4.38, 7.29], [-3.71, 2.8, 7.29], [-2.64, 4.92, 6.68], [-6.02, 2.27, 6.68], [-6.77, 1.17, 8.8], [-3.39, 6.02, 8.8], [-2.57, 1.24, 8.9], [-5.96, 5.95, 8.9], [-6.78, 4.77, 10.99], [-3.4, 2.42, 10.99], [-2.57, 4.81, 10.92], [-5.95, 2.37, 10.92], [-6.76, 1.2, 13.02], [-3.38, 5.99, 13.02], [-2.54, 1.2, 13.02], [-5.92, 5.99, 13.02], [-6.76, 4.79, 15.09], [-3.38, 2.4, 15.09], [-2.54, 4.79, 15.09], [-5.92, 2.4, 15.09], [-6.76, 1.2, 17.17], [-3.38, 5.99, 17.17], [-2.54, 1.2, 17.17], [-5.92, 5.99, 17.17], [-6.8, 4.77, 19.21], [-3.42, 2.42, 19.18], [-2.57, 4.81, 19.24], [-5.97, 2.37, 19.27], [-6.82, 1.11, 21.32], [-3.36, 6.04, 21.34], [-2.6, 1.26, 21.27], [-5.92, 5.94, 21.3], [-6.77, 4.64, 23.29], [-3.55, 2.82, 22.99], [-2.48, 4.99, 23.41], [-5.96, 2.23, 23.44], [-0.33, 4.38, 7.29], [-17.23, 2.8, 7.29], [-16.16, 4.92, 6.68], [-19.54, 2.27, 6.68], [-0.01, 1.17, 8.8], [-16.91, 6.02, 8.8], [-16.1, 1.24, 8.9], [-19.48, 5.95, 8.9], [-0.02, 4.77, 10.99], [-16.93, 2.42, 10.99], [-16.09, 4.81, 10.92], [-19.47, 2.37, 10.92], [-20.28, 1.2, 13.02], [-16.9, 5.99, 13.02], [-16.06, 1.2, 13.02], [-19.44, 5.99, 13.02], [-20.28, 4.79, 15.09], [-16.9, 2.4, 15.09], [-16.06, 4.79, 15.09], [-19.44, 2.4, 15.09], [-20.28, 1.2, 17.17], [-16.9, 5.99, 17.17], [-16.06, 1.2, 17.17], [-19.44, 5.99, 17.17], [-0.04, 4.77, 19.18], [-16.94, 2.3, 19.28], [-16.06, 4.68, 19.19], [-19.48, 2.39, 19.26], [-0.05, 1.26, 21.4], [-16.95, 5.78, 21.29], [-16.14, 0.98, 21.29], [-19.46, 6.06, 21.2], [-0.14, 4.51, 22.85], [-17.25, 1.92, 23.39], [-16.26, 4.3, 23.23], [-19.74, 2.31, 23.57], [-7.16, 4.91, 50.15], [-7.65, 7.12, 50.92], [-9.98, 3.56, 48.06], [-6.68, 0.65, 48.78], [-7.47, 3.1, 48.57], [-10.93, 5.75, 48.98], [-7.56, 6.74, 46.61], [-10.11, 6.51, 46.68], [-6.71, 4.37, 46.5], [-10.95, 1.82, 46.42], [-6.69, 0.72, 44.41], [-10.07, 3.1, 44.41], [-10.83, 5.52, 44.41], [-7.55, 3.2, 44.41], [-10.92, 1.88, 42.35], [-6.69, 4.28, 42.28], [-10.07, 6.68, 42.29], [-7.54, 6.67, 42.22], [-10.07, 3.11, 40.16], [-6.69, 0.71, 40.16], [-7.45, 3.12, 40.16], [-10.93, 5.6, 40.16], [-7.54, 6.67, 38.1], [-10.07, 6.68, 38.03], [-6.69, 4.29, 38.04], [-10.92, 1.88, 37.97], [-6.69, 0.72, 35.91], [-10.07, 3.1, 35.91], [-10.83, 5.52, 35.91], [-7.55, 3.2, 35.91], [-10.92, 1.88, 33.85], [-6.69, 4.28, 33.78], [-10.07, 6.68, 33.78], [-7.54, 6.67, 33.72], [-10.07, 3.11, 31.65], [-6.69, 0.71, 31.66], [-7.45, 3.12, 31.66], [-10.93, 5.6, 31.66], [-7.55, 6.65, 29.59], [-10.13, 6.49, 29.41], [-6.72, 4.22, 29.48], [-11.01, 1.68, 29.67], [-6.4, 1.14, 27.95], [-10.05, 2.72, 27.63], [-10.89, 5.15, 27.36], [-7.62, 3.31, 27.28], [-10.7, 1.25, 25.74], [-9.84, 6.1, 25.27], [-13.92, 2.51, 50.15], [-14.41, 4.73, 50.92], [-16.74, 1.17, 48.06], [-13.44, 5.44, 48.78], [-14.23, 0.71, 48.57], [-17.69, 3.36, 48.98], [-14.32, 4.35, 46.61], [-16.88, 4.12, 46.68], [-13.47, 1.98, 46.5], [-17.71, 6.61, 46.42], [-13.45, 5.51, 44.41], [-16.84, 0.71, 44.41], [-17.59, 3.12, 44.41], [-14.31, 0.81, 44.41], [-17.68, 6.67, 42.35], [-13.45, 1.89, 42.28], [-16.83, 4.29, 42.29], [-14.3, 4.27, 42.22], [-16.83, 0.72, 40.16], [-13.46, 5.5, 40.16], [-14.21, 0.73, 40.16], [-17.69, 3.2, 40.16], [-14.3, 4.28, 38.1], [-16.83, 4.28, 38.03], [-13.45, 1.89, 38.04], [-17.68, 6.67, 37.97], [-13.45, 5.51, 35.91], [-16.84, 0.71, 35.91], [-17.59, 3.12, 35.91], [-14.31, 0.81, 35.91], [-17.68, 6.67, 33.85], [-13.45, 1.89, 33.78], [-16.83, 4.29, 33.78], [-14.3, 4.27, 33.72], [-16.83, 0.72, 31.65], [-13.46, 5.5, 31.66], [-14.21, 0.73, 31.66], [-17.69, 3.2, 31.66], [-14.34, 4.22, 29.66], [-16.87, 4.37, 29.54], [-13.53, 1.75, 29.41], [-17.73, 6.75, 29.46], [-13.33, 5.89, 27.95], [-16.82, 0.8, 27.42], [-17.52, 3.31, 27.31], [-14.28, 0.94, 27.11], [-17.87, 7.02, 25.4], [-16.97, 4.69, 25.28], [-0.4, 0.12, 50.15], [-0.89, 2.33, 50.92], [-3.22, 5.96, 48.06], [-20.2, 3.04, 48.78], [-0.71, 5.5, 48.57], [-4.17, 0.96, 48.98], [-0.8, 1.95, 46.61], [-3.35, 1.72, 46.68], [-20.23, 6.77, 46.5], [-4.19, 4.21, 46.42], [-20.21, 3.11, 44.41], [-3.31, 5.5, 44.41], [-4.07, 0.73, 44.41], [-0.79, 5.6, 44.41], [-4.16, 4.28, 42.35], [-20.21, 6.68, 42.28], [-3.31, 1.89, 42.29], [-0.78, 1.88, 42.22], [-3.31, 5.51, 40.16], [-20.22, 3.1, 40.16], [-0.69, 5.52, 40.16], [-4.17, 0.81, 40.16], [-0.78, 1.88, 38.1], [-3.31, 1.89, 38.03], [-20.21, 6.68, 38.04], [-4.16, 4.27, 37.97], [-20.21, 3.11, 35.91], [-3.31, 5.5, 35.91], [-4.07, 0.73, 35.91], [-0.79, 5.6, 35.91], [-4.16, 4.28, 33.85], [-20.21, 6.68, 33.78], [-3.31, 1.89, 33.78], [-0.78, 1.88, 33.72], [-3.31, 5.51, 31.65], [-20.22, 3.1, 31.66], [-0.69, 5.52, 31.66], [-4.17, 0.81, 31.66], [-0.76, 1.85, 29.62], [-3.3, 2.01, 29.58], [-0.01, 6.51, 29.35], [-4.19, 4.37, 29.51], [-20.05, 3.58, 27.94], [-3.43, 5.63, 27.44], [-3.88, 0.98, 27.32], [-0.89, 5.71, 27.06], [-5.0, 4.72, 25.78], [-5.16, 2.18, 25.53]], "largest_force_eV_per_A": 0.042}, "notes_on_the_results": {"warnings": ["Cu₂ZnSiTe₄'s bare levels, and so the dipole, are those of its partly filled plane, and may be far from a real surface's. So may the line-up, where the crystals hardly bond.", "The joined cell has rearranged, moving an atom of Cu in Cu₂ZnSiTe₄ by 1.9 Å, and another search could end elsewhere."]}, "run_times": ["structure search with the learned potential PET-MAD and D3 (252 atoms): 513 s on 16 vCPUs (AMD EPYC).", "r²SCAN+rVV10 potentials and edges of a bulk crystal in our DFT code, 2 runs (4 to 8 atoms): 5 to 8 s each on 16 vCPUs (AMD EPYC, Intel Xeon).", "HSE06 band edges of a bulk crystal in our DFT code, 2 runs (4 to 8 atoms): 17 to 23 s each on 16 vCPUs (AMD EPYC, Intel Xeon).", "r²SCAN+rVV10 relaxation of a slab in our DFT code, 3 runs (108 to 252 atoms): 51 to 981 s each on 16 vCPUs (AMD EPYC).", "r²SCAN+rVV10 single point of a slab in our DFT code (252 atoms): 312 s on 60 vCPUs (Intel Xeon).", "r²SCAN+rVV10 single point of a slab in our DFT code, 2 runs (108 to 144 atoms): 78 to 322 s each on 16 vCPUs (AMD EPYC)."]}